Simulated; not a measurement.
{"formula": "MnSbTe", "space_group": "P2_1/c", "property": "plasma frequency and Fermi velocity", "method": {"name": "r²SCAN+rVV10", "program": "The DFT code and BoltzTraP2 26.3.1", "known_error": "In our tests on 28 metals, its plasma frequencies missed the measured ones by 13% in the median and were mostly too high, most of all in the magnets Fe and FeSn, at 1.7 and 2.6 times the measured."}, "notes": ["BoltzTraP2 interpolated the bands from 1364 irreducible k-points. The sums over the Fermi surface are at 300 K, without spin–orbit coupling. The plasma frequency is Drude's, unscreened. All electrons are taken to have one mean free path λ, which isn't calculated. Correlations that make electrons heavier are left out.", "These are the figures of the magnetic order that is given, and can change much with that order.", "The remaining notes are on the crystal's structure and ground state.", "r²SCAN+rVV10 can give a metal moments that are too large, or that the real one lacks, and can choose the wrong order.", "r²SCAN's large moments on Mn made several metals' volumes over 5% too large in our tests."], "values": {"plasma_frequency_eV": 2.05, "rms_fermi_velocity_1e5_m_per_s": 4.17, "resistivity_times_mean_free_path_1e-16_ohm_m2": 55.3, "lowest_plasma_frequency_eV": 1.79, "highest_plasma_frequency_eV": 2.43, "resistivity_times_mean_free_path_along_best_axis_1e-16_ohm_m2": 43.3, "resistivity_times_mean_free_path_along_worst_axis_1e-16_ohm_m2": 67.8, "spin_polarisation_of_current_percent": 99}, "structure": {"cell": {"a": 6.966, "b": 6.876, "c": 6.943, "beta": 106.64}, "sites": [["Mn", "4e", 0.2452, 0.0004, 0.2461], ["Sb", "4e", 0.359, 0.6323, 0.1435], ["Te", "4e", 0.1557, 0.12, 0.8427]], "relaxed_in": "r²SCAN+rVV10", "starting_structure": "a guess, made by putting other elements into another crystal's structure, and relaxing or resizing it with learned potentials"}, "ground_state": {"method": "r²SCAN+rVV10", "program": "dft", "energy_above_hull_meV_per_atom": 122, "magnetic_order": "ferromagnetic"}, "notes_on_the_results": {"notes": ["The plasma frequency is 2.43 eV at 10° from [101], 1.86 along b and 1.79 at 10° from [10−1], with a root mean square of 2.05.", "The resistivity times λ is 43.3 × 10⁻¹⁶ Ω m² at 6° from [101], 60.7 along b and 67.8 at 7° from [10−1], with a harmonic mean of 55.3.", "The mean plasma frequency is 2.04 eV for the majority spin and 0.16 eV for the minority spin, which add in squares. In these sums the two spins have 0.22 and 0.02 states per eV and atom, with root-mean-square velocities of 4.36 and 1.07 × 10⁵ m/s. With one relaxation time, the current's spin polarisation is 99%, in favour of the majority spin."]}, "run_times": {"this_property": ["r²SCAN+rVV10 single point with band energies, 9 runs (12 atoms, 300 k-points, spin-polarised): from 39 s (bands at 75 k-points) to 87 s (bands at 488 k-points) on 16 vCPUs (AMD EPYC), summing to 9.9 min.", "BoltzTraP2, band interpolation and Boltzmann transport, 4 runs (12 atoms): from 4 s (12 bands, 75 irreducible k-points) to 12 s (13 bands, 1,364 irreducible k-points) on 4 vCPUs (AMD EPYC), summing to 27 s.", "Together these used 2.7 vCPU-hours."]}}